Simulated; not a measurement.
{"formula": "NpTeCl", "space_group": "Pmmn", "property": "effective masses", "method": {"name": "r²SCAN+rVV10 without spin–orbit coupling or phonons, as the bare bands' conductivity masses, averaged over each edge's carriers at 300 K", "program": "The DFT code and BoltzTraP2 26.3.1", "known_error": "We have no test on magnets or on bands as narrow as its electrons', whose masses depend strongly on the functional, and whose real carriers often hop as small polarons."}, "notes": ["The layers lie in the ab plane.", "A carrier's mass is the harmonic mean over directions.", "The distance to the next band is the least at one k-point, among the states within 0.1 eV of the edge.", "The moments are held in their order, which a real crystal may have lost at 300 K. Another order, even of nearly the same energy, can halve or double a heavy mass.", "Values are capped at 50 mₑ. A heavier mass is only rough, and the interpolation's noise can make it far too light.", "In reality an actinide's 5f bands are much changed by spin–orbit coupling and by correlation, which are left out, so the figures for any edge that is made of them are only a rough guide.", "The remaining notes are on the crystal's structure and ground state.", "A partly filled 5f shell has several states in r²SCAN, and a calculation can end in one that is up to 0.1 eV per atom above the lowest, with another gap and another ranking of the magnetic orders.", "The ground state's moments on neptunium are the spins alone, without the orbital moments that spin–orbit coupling brings. The real moments on neptunium, and their order, may be quite different, or they may vanish.", "r²SCAN puts the filled 5f levels of neptunium too high and the empty ones too low, so the real gap may be much wider than r²SCAN's.", "With spin–orbit coupling a gap in r²SCAN+rVV10 is usually too narrow, so it needn't be nearer the real one than the gap without.", "r²SCAN+rVV10 can choose the wrong magnetic order, or give one to a crystal that really has none."], "caution": "Some of these results are doubtful; see the notes after them.", "structure": {"origin_choice": 2, "cell": {"a": 4.348, "b": 6.209, "c": 7.858}, "sites": [["Np", "2a", 0.25, 0.25, 0.1697], ["Te", "2b", 0.25, 0.75, 0.1239], ["Cl", "2b", 0.25, 0.75, 0.6138]], "relaxed_in": "r²SCAN+rVV10", "starting_structure": "a guess, made by putting other elements into a structure that a learned potential had relaxed, and scaling its cell"}, "values": {"electron_mass_mₑ": 4.1, "electron_masses_by_direction_mₑ": {"along b": 2.9, "along a": 3.0, "along c": 17}, "electron_mass_within_layers_mₑ": 3.0, "electron_density_of_states_mass_mₑ": 7.8, "effective_density_of_conduction_states_at_300_K_per_cm3": 5.5e+20, "distance_to_the_next_conduction_band_of_its_spin_eV": 0.01, "hole_mass_mₑ": 1.0, "hole_masses_by_direction_mₑ": {"along b": 0.35, "along a": 11, "along c": "over 50"}, "hole_mass_within_layers_mₑ": 0.69, "hole_density_of_states_mass_mₑ": 3.0, "effective_density_of_valence_states_at_300_K_per_cm3": 1.3e+20, "distance_to_the_next_valence_band_of_its_spin_eV": 0.28}, "ground_state": {"method": "r²SCAN+rVV10", "program": "dft", "energy_above_hull_meV_per_atom": 97, "magnetic_order": "antiferromagnetic", "kind_of_order_is_decided_in_this_method": false}, "notes_on_the_results": {"notes": ["Holes: 0.35 mₑ along b, 11.0 along a and 52 along c, with a harmonic mean of 1.02. Within the layers the mass runs from 0.35 mₑ along b to 11.0 along a, with a harmonic mean of 0.69. Their density-of-states mass, with all bands and valleys, is 2.96 mₑ. At the edge's own wavevector, the next band of its spin lies 0.44 eV lower. Among the states within 0.1 eV of the edge, that vertical distance falls to about 0.28 eV.", "The gap of these bands, 1.18 eV, is well under HSE06's, 2.07, so their edges may be other states than the real ones, or have other shapes.", "The magnetic cell is twice as large as the crystal's primitive cell. That folds the bands, so the next band can be the same one, brought from another wavevector.", "The remaining notes are on the crystal's structure and ground state.", "The crystal's relaxation moved far from the starting structure.", "In its magnetic order, a distortion strains the crystal by up to 0.5% and shifts atoms by up to 0.02 Å, which is averaged out in the structure that is given.", "Its orders lie further apart than couplings of spins could put them, mostly by their fillings of the 5f orbitals, so the order is in doubt."]}, "run_times": {"this_property": ["r²SCAN+rVV10 single point with band energies, 7 runs (12 atoms, 96 k-points, spin-polarised): from 2.1 min (bands at 1 k-point) to 10 min (bands at 259 k-points) on 16 vCPUs (Intel Xeon), summing to 29 min.", "BoltzTraP2, band interpolation and Boltzmann transport (12 atoms, 20 bands, 769 irreducible k-points): 24 s on 4 vCPUs (AMD EPYC).", "Together these used 7.7 vCPU-hours."]}}